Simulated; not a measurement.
{"series": "The ideal strength of C40 crystals in shear on (1 1 -2 1) along [1 -1 0 0]", "what_changes": "the crystal", "about": "These values are gathered from the members' own records, and the series may have further members that aren't given here. A pair of members is compared in the methods that have both. The methods disagree on it if two put it in opposite orders, each by more than any stated margin, and it's otherwise too close to tell if one is within that margin. Signs are counted likewise. A percentage is null where the mean size is within the margin. Agreement between methods doesn't show that they're right.", "quantities": [{"quantity": "the peak stress, in GPa", "methods_and_checks": [{"for": ["C40 CrSi2"], "about": "The ideal strength is the first peak of the true stress against the engineering strain, along a path that keeps the cell's periodicity and the symmetry that the load leaves. It is an upper bound for a crystal with no defects, and real ones usually fail far below it. Each functional followed its own path in VASP 6.6.1 (a patched build), but any value of HSE06's is an estimate from a single point. On the cases calculated so far, the main method missed its check against published measurements, most of them taken from abstracts or at second hand: a crystal's lowest limit in shear differed from the stress at an indenter's first pop-in by 38% (1.9 GPa) at the median of 22 crystals, and was the higher in 12, and the order was right in 83% of the pairs whose measurements differ by over 30%."}, {"for": ["C40 MoSi2"], "about": "The ideal strength is the first peak of the true stress against the engineering strain, along a path that keeps the cell's periodicity and the symmetry that the load leaves. It is an upper bound for a crystal with no defects, and real ones usually fail far below it. Each functional followed its own path in VASP 6.6.1 (a patched build). On the cases calculated so far, the main method missed its check against published measurements, most of them taken from abstracts or at second hand: a crystal's lowest limit in shear differed from the stress at an indenter's first pop-in by 38% (1.9 GPa) at the median of 22 crystals, and was the higher in 12, and the order was right in 83% of the pairs whose measurements differ by over 30%."}], "members": [{"member": "C40 CrSi2", "r2SCAN": 26.0, "PBEsol": 24.4, "RPBE": 21.9, "HSE06": 26.8}, {"member": "C40 MoSi2", "note": "This crystal was treated as a metal, though r²SCAN gives it a gap of about 0.2 eV, so no hybrid was run.", "r2SCAN": 24.4, "PBEsol": 23.5, "RPBE": 21.0}], "agreement": {"margin": 0.2, "all methods": {"on_each_member's_sign": {"agree": 2, "disagree": 0}, "on_each_pair's_order": {"agree": 1, "disagree": 0}}, "PBEsol against r2SCAN": {"on_each_member's_sign": {"agree": 2, "disagree": 0}, "on_each_pair's_order": {"agree": 1, "disagree": 0}, "mean_difference": -1.25, "mean_absolute_difference_as_percent_of_the_mean_size": 5.0, "mean_absolute_difference_in_changes_between_members_as_percent_of_their_mean_size": 43.8}, "RPBE against r2SCAN": {"on_each_member's_sign": {"agree": 2, "disagree": 0}, "on_each_pair's_order": {"agree": 1, "disagree": 0}, "mean_difference": -3.75, "mean_absolute_difference_as_percent_of_the_mean_size": 14.9, "mean_absolute_difference_in_changes_between_members_as_percent_of_their_mean_size": 43.8}}}, {"quantity": "the strain at the peak, in per cent", "methods_and_checks": [{"for": ["C40 CrSi2"], "about": "The ideal strength is the first peak of the true stress against the engineering strain, along a path that keeps the cell's periodicity and the symmetry that the load leaves. It is an upper bound for a crystal with no defects, and real ones usually fail far below it. Each functional followed its own path in VASP 6.6.1 (a patched build), but any value of HSE06's is an estimate from a single point. On the cases calculated so far, the main method missed its check against published measurements, most of them taken from abstracts or at second hand: a crystal's lowest limit in shear differed from the stress at an indenter's first pop-in by 38% (1.9 GPa) at the median of 22 crystals, and was the higher in 12, and the order was right in 83% of the pairs whose measurements differ by over 30%."}, {"for": ["C40 MoSi2"], "about": "The ideal strength is the first peak of the true stress against the engineering strain, along a path that keeps the cell's periodicity and the symmetry that the load leaves. It is an upper bound for a crystal with no defects, and real ones usually fail far below it. Each functional followed its own path in VASP 6.6.1 (a patched build). On the cases calculated so far, the main method missed its check against published measurements, most of them taken from abstracts or at second hand: a crystal's lowest limit in shear differed from the stress at an indenter's first pop-in by 38% (1.9 GPa) at the median of 22 crystals, and was the higher in 12, and the order was right in 83% of the pairs whose measurements differ by over 30%."}], "members": [{"member": "C40 CrSi2", "r2SCAN": 21.0, "PBEsol": 21.0, "RPBE": 21.0}, {"member": "C40 MoSi2", "note": "This crystal was treated as a metal, though r²SCAN gives it a gap of about 0.2 eV, so no hybrid was run.", "r2SCAN": 21.0, "PBEsol": 21.0, "RPBE": 19.6}], "agreement": {"margin": 2.0, "all methods": {"on_each_member's_sign": {"agree": 2, "disagree": 0}, "on_each_pair's_order": {"agree": 0, "disagree": 0, "too_close_to_tell": 1}}, "PBEsol against r2SCAN": {"on_each_member's_sign": {"agree": 2, "disagree": 0}, "on_each_pair's_order": {"agree": 0, "disagree": 0, "too_close_to_tell": 1}, "mean_difference": 0.0, "mean_absolute_difference_as_percent_of_the_mean_size": 0.0, "mean_absolute_difference_in_changes_between_members_as_percent_of_their_mean_size": null}, "RPBE against r2SCAN": {"on_each_member's_sign": {"agree": 2, "disagree": 0}, "on_each_pair's_order": {"agree": 0, "disagree": 0, "too_close_to_tell": 1}, "mean_difference": -0.7, "mean_absolute_difference_as_percent_of_the_mean_size": 3.3, "mean_absolute_difference_in_changes_between_members_as_percent_of_their_mean_size": null}}}]}